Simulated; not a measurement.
{"material": "R-3m GeSb₂Te₄(0001) on I4₁/a CaMoO₄(001)", "family": "junctions of semiconductors and insulators", "design": {"substrate": "CaMoO4", "film": "GeSb2Te4", "fit": 1}, "method": "One abrupt interface between two stoichiometric slabs in vacuum, at 0 K, with the film strained to the substrate. Indices are on the axes of each space group's standard setting. Each crystal was relaxed beforehand in r²SCAN+rVV10 in VASP. The learned potential PET-MAD ranked its faces and endings, and with D3 chose the arrangement, and but for magnetic metals and some other magnets set the film's thinning and inner displacements and each slab's far face, which DFT holds as they are. r²SCAN+rVV10 in our DFT code (PAW, 480 eV, dipole correction) relaxed up to 6 Å on each side of the interface, and the same atoms of each slab alone, for up to three pairs of endings. The values are those of the pair with the highest work of separation less the cost of its two cuts, which is the potential's less what the bare slabs gain in DFT. Band edges are those of the unstrained bulk crystals in HSE06, plus any spin–orbit shift, lined up by the atoms' potentials in each slab's middle, and followed to the interface along any field there. The spin–orbit shifts of GeSb₂Te₄ are HSE06's own, on that build. They're how far the whole zone's edges move, against the mean potential, when the coupling is turned on. The spin–orbit shifts of CaMoO₄ are from r²SCAN in VASP.", "check_against_measurements": {"summary": "The valence offsets were compared with published measurements on 103 pairs, whatever face was measured, and the conduction offsets on 40, many of them derived from measured gaps. They were 0.91 and 0.93 eV off (root mean square). Half of the valence offsets were within 0.38 eV, but 19 missed by over 1 eV, and the worst by 3.9 eV. Sorted afterwards, those with a face that is said to be made neutral by a partly filled plane, or with a warning of a field, did no better than predicting no change, and those with a gap of over 6 eV were about 1.2 eV off. The work and the dipole are unchecked. About a fifth of the library was added after this comparison: most of its magnets, ordered alloys and semimetals, every crystal of over 24 atoms, and those with Pr, Nd or a noble gas.", "properties": {"valence offset": {"bar": "missed, with a mean error in a change of 0.92 eV, against a bar of 0.35 and 1.76 for predicting no change", "least_change_taken_as_resolved": "0.95 eV"}, "conduction offset": {"bar": "missed, with a mean error in a change of 0.70 eV, against a bar of 0.35 and 1.42 for predicting no change", "least_change_taken_as_resolved": "0.95 eV"}}}, "known_limit": "Our DFT code often warns that a k-mesh, which is shifted off Γ, lacks the crystal's symmetry. For 107 bulk crystals with that warning, the HSE06 gaps were within 0.1 eV of VASP's. Its effect on the slabs is untested.", "warnings": ["GeSb₂Te₄ is a small ordered cell, which stands for a crystal whose mixed atoms are usually disordered. Its gap and band edges may differ from a random one's by a few tenths of an eV.", "Nothing tests how far the two crystals would react in time, or whether this interface could be grown. Other faces, endings or oxygen contents can give very different values."], "caution": "Some of these results are doubtful; see the notes after them.", "substrate": {"formula": "CaMoO4", "space_group": "I4_1/a", "lattice_lengths_A": [5.209, 5.209, 11.305], "face": "(001)", "cells_in_the_ending": 1, "outer_planes_before_relaxing": "O₂, CaMo at 1.0 Å, O₂ at 1.9 Å, O₂ at 2.8 Å", "on_the_relaxed_bare_face": "each element's outermost atom lies at a depth of 0.0 Å for O, 1.0 Å for Mo and 1.0 Å for Ca", "hse06_gap_eV": 4.82, "r2scan_rvv10_gap_without_spin_orbit_coupling_eV": 3.75, "spin_orbit_coupling_included": true, "bare_ionisation_energy_eV": 8.49, "bare_electron_affinity_eV": 3.67}, "film": {"formula": "GeSb2Te4", "space_group": "R-3m", "lattice_lengths_A": [4.26, 4.26, 41.25], "face": "(0001)", "cells_in_the_ending": 1, "outer_planes_before_relaxing": "Te, Sb at 1.7 Å", "on_the_relaxed_bare_face": "each element's outermost atom lies at a depth of 0.0 Å for Te, 1.7 Å for Sb and 5.3 Å for Ge", "note": "The lattice lengths are the unstrained crystal's, and the bare levels the strained film's.", "hse06_gap_eV": 0.12, "r2scan_rvv10_gap_without_spin_orbit_coupling_eV": 0.31, "spin_orbit_coupling_included": true, "bare_ionisation_energy_eV": 4.65, "bare_electron_affinity_eV": 4.52}, "fit": "5 cells of GeSb₂Te₄(0001) on 3 of CaMoO₄(001), with [10-10] along [110], in 81.4 Å² and 196 atoms; the film is strained by +3.8% and −0.1% in the plane and −2.0% along its normal", "values": {"valence_offset_eV": 3.6, "conduction_offset_eV": -1.09, "work_of_separation_J_per_m2": 0.27, "shortest_distance_across_A": 3.19, "interface_dipole_eV": -0.24, "alignment": "straddling (type I), with the lower conduction edge in GeSb₂Te₄ and the higher valence edge in GeSb₂Te₄"}, "standard_errors": {}, "definitions": {"valence_offset_eV": "The film's valence edge less the substrate's.", "conduction_offset_eV": "The film's conduction edge less the substrate's.", "work_of_separation_J_per_m2": "The energy to part the interface into two relaxed slabs, with the film still strained.", "shortest_distance_across_A": "The shortest distance between an atom of the substrate and one of the film.", "interface_dipole_eV": "How far joining raises the film's levels against the substrate's, from where a common vacuum level puts them."}, "search": ["the learned potential PET-MAD, with D3's dispersion, relaxed 32 placings, and has a work of separation of 0.28 J/m² for this one", "CaMoO₄ ends, before relaxing and in one cell of its face, in O₂, CaMo at 1.0 Å, O₂ at 1.9 Å, O₂ at 2.8 Å", "GeSb₂Te₄ ends, before relaxing and in one cell of its face, in Te, Sb at 1.7 Å"], "other_endings": [], "bonding": "shortest distance across 3.19 Å (Te–O, the film's atom first); contacts within 1.17 times their covalent radii and 0.7 Å of both atoms' shortest: none", "structure": {"cell_A": [[5.209, 5.209, 0.0], [-10.418, 5.209, 0.0], [0.0, 0.0, 60.48]], "symbols": "O O Ca Mo O O O O Ca Mo O O O O Ca Mo O O O O Ca Mo O O O O Ca Mo O O O O Ca Mo O O O O Ca Mo O O O O Ca Mo O O O O Ca Mo O O O O Ca Mo O O O O Ca Mo O O O O Ca Mo O O O O Ca Mo O O O O Ca Mo O O O O Ca Mo O O O O Ca Mo O O O O Ca Mo O O O O Ca Mo O O O O Ca Mo O O O O Ca Mo O O O O Ca Mo O O Te Sb Te Ge Te Sb Te Te Sb Te Ge Te Sb Te Te Sb Te Ge Te Sb Te Te Sb Te Ge Te Sb Te Te Sb Te Ge Te Sb Te Te Sb Te Ge Te Sb Te Te Sb Te Ge Te Sb Te Te Sb Te Ge Te Sb Te Te Sb Te Ge Te Sb Te Te Sb Te Ge Te Sb Te", "substrate_atoms": 126, "positions_from_the_learned_potential_A": [[-4.33, 9.27, 7.44], [-0.88, 6.37, 7.44], [-2.61, 7.81, 8.47], [-5.21, 5.21, 8.42], [-6.5, 4.32, 9.32], [-3.93, 6.1, 9.32], [-3.95, 8.66, 10.26], [-1.25, 6.97, 10.26], [-2.61, 5.21, 11.19], [-5.21, 7.81, 11.2], [-6.01, 3.85, 12.17], [-4.41, 6.57, 12.17], [-1.81, 6.55, 13.08], [-3.4, 9.08, 13.08], [-5.21, 5.21, 14.05], [-2.6, 7.81, 14.05], [-3.87, 7.01, 15.02], [-6.55, 3.4, 15.02], [-1.34, 6.01, 15.91], [-3.87, 9.62, 15.91], [-5.21, 7.81, 16.87], [-2.6, 5.21, 16.87], [-3.4, 6.47, 17.84], [-7.01, 3.95, 17.84], [-4.41, 9.16, 18.73], [-0.8, 6.47, 18.73], [-2.6, 7.81, 19.7], [-5.21, 5.21, 19.7], [-6.47, 4.41, 20.67], [-3.95, 6.01, 20.67], [-3.96, 8.62, 21.59], [-1.25, 7.01, 21.59], [-2.6, 5.21, 22.53], [-5.2, 7.82, 22.55], [-6.06, 3.85, 23.51], [-4.35, 6.58, 23.51], [-1.71, 6.52, 24.42], [-3.49, 9.12, 24.41], [-5.2, 5.22, 25.28], [-2.59, 7.83, 25.28], [-3.75, 6.98, 26.29], [-6.64, 3.48, 26.28], [0.88, 4.06, 7.44], [-6.09, 6.37, 7.44], [2.6, 2.6, 8.47], [-0.0, 0.0, 8.42], [3.92, 4.32, 9.32], [-9.14, 6.1, 9.32], [1.26, 3.45, 10.26], [-6.46, 6.97, 10.26], [-7.82, 5.21, 11.19], [-0.0, 2.6, 11.2], [-6.01, 9.06, 12.17], [0.8, 1.36, 12.17], [-7.01, 6.55, 13.08], [1.81, 3.87, 13.08], [0.0, 0.0, 14.05], [2.6, 2.6, 14.05], [1.34, 1.81, 15.02], [-6.55, 8.61, 15.02], [-6.55, 6.01, 15.91], [1.34, 4.41, 15.91], [0.0, 2.6, 16.87], [-7.81, 5.21, 16.87], [-8.61, 6.47, 17.84], [3.4, 3.95, 17.84], [0.8, 3.95, 18.73], [-6.01, 6.47, 18.73], [2.6, 2.6, 19.7], [0.0, 0.0, 19.7], [3.95, 4.41, 20.67], [-9.16, 6.01, 20.67], [1.25, 3.41, 21.59], [-6.46, 7.01, 21.59], [-7.81, 5.22, 22.53], [0.0, 2.6, 22.54], [-6.05, 9.06, 23.51], [0.85, 1.36, 23.51], [-6.93, 6.53, 24.45], [1.73, 3.9, 24.43], [0.0, 0.01, 25.29], [2.61, 2.62, 25.33], [1.45, 1.77, 26.33], [-6.64, 8.7, 26.32], [-4.33, 4.06, 7.44], [-0.88, 1.16, 7.44], [-2.61, 2.6, 8.47], [-0.0, 5.21, 8.42], [-1.29, 4.32, 9.32], [1.28, 6.1, 9.32], [-3.95, 3.45, 10.26], [-1.25, 1.76, 10.26], [2.6, 5.21, 11.19], [-0.0, 7.81, 11.2], [-0.8, 3.85, 12.17], [0.8, 6.57, 12.17], [-1.81, 1.34, 13.08], [-3.4, 3.87, 13.08], [0.0, 5.21, 14.05], [-2.6, 2.6, 14.05], [1.34, 7.01, 15.02], [-1.34, 3.4, 15.02], [-1.34, 0.8, 15.91], [-3.87, 4.41, 15.91], [-5.21, 2.6, 16.87], [2.6, 5.21, 16.87], [1.81, 6.47, 17.84], [-1.81, 3.95, 17.84], [-4.41, 3.95, 18.73], [-0.8, 1.26, 18.73], [-2.6, 2.6, 19.7], [0.0, 5.21, 19.7], [-1.26, 4.41, 20.67], [1.26, 6.01, 20.67], [-3.96, 3.41, 21.59], [-1.25, 1.8, 21.58], [2.61, 5.21, 22.53], [0.0, 7.81, 22.55], [-0.85, 3.85, 23.5], [0.86, 6.57, 23.51], [-1.72, 1.3, 24.41], [-3.49, 3.9, 24.44], [-0.0, 5.19, 25.27], [-2.61, 2.58, 25.3], [1.44, 6.92, 26.3], [-1.44, 3.42, 26.31], [-4.16, 5.67, 53.04], [-6.57, 6.39, 51.38], [-5.86, 3.98, 49.4], [-4.09, 5.75, 47.77], [-6.51, 6.44, 46.1], [-4.77, 8.19, 44.13], [-4.06, 5.77, 42.46], [-6.54, 6.41, 39.59], [-5.84, 3.99, 37.93], [-4.09, 5.74, 35.96], [-6.52, 6.44, 34.3], [-4.78, 8.24, 32.68], [-4.03, 5.81, 30.72], [-6.38, 6.46, 29.0], [3.13, 3.58, 53.04], [0.72, 4.31, 51.38], [1.44, 1.89, 49.4], [3.2, 3.66, 47.77], [0.78, 4.36, 46.1], [2.52, 6.11, 44.13], [3.23, 3.69, 42.46], [0.75, 4.33, 39.59], [1.45, 1.91, 37.93], [3.2, 3.66, 35.96], [0.77, 4.36, 34.3], [2.58, 6.1, 32.66], [3.3, 3.75, 30.63], [0.83, 4.49, 29.0], [-8.33, 4.62, 53.04], [4.89, 5.35, 51.38], [-4.81, 8.15, 49.4], [-8.26, 4.71, 47.77], [-0.26, 0.19, 46.1], [1.48, 1.94, 44.13], [-8.23, 4.73, 42.46], [-0.29, 0.16, 39.59], [-4.8, 8.16, 37.93], [-8.26, 4.7, 35.96], [-0.27, 0.19, 34.3], [1.49, 1.96, 32.67], [-8.15, 4.78, 30.69], [-0.17, 0.28, 29.0], [0.0, 6.71, 53.04], [-2.41, 7.43, 51.38], [-1.69, 5.02, 49.4], [0.07, 6.79, 47.77], [-2.35, 7.49, 46.1], [-5.81, 4.03, 44.13], [0.1, 6.81, 42.46], [-2.38, 7.45, 39.59], [-1.68, 5.04, 37.93], [0.07, 6.78, 35.96], [-2.36, 7.48, 34.3], [-5.82, 4.04, 32.7], [0.14, 6.86, 30.71], [-2.26, 7.52, 29.13], [-1.04, 2.54, 53.04], [-3.45, 3.26, 51.38], [2.48, 6.06, 49.4], [-0.97, 2.62, 47.77], [-3.39, 3.32, 46.1], [-1.64, 5.07, 44.13], [-0.94, 2.65, 42.46], [-3.42, 3.29, 39.59], [2.49, 6.08, 37.93], [-0.97, 2.61, 35.96], [-3.4, 3.32, 34.3], [-1.61, 5.06, 32.69], [-0.9, 2.73, 30.66], [-3.37, 3.45, 29.08]], "relaxed_positions_A": [[-4.33, 9.27, 7.44], [-0.88, 6.37, 7.44], [-2.61, 7.81, 8.47], [-5.21, 5.21, 8.42], [-6.5, 4.32, 9.32], [-3.93, 6.1, 9.32], [-3.95, 8.66, 10.26], [-1.25, 6.97, 10.26], [-2.61, 5.21, 11.19], [-5.21, 7.81, 11.2], [-6.01, 3.85, 12.17], [-4.41, 6.57, 12.17], [-1.81, 6.55, 13.08], [-3.4, 9.08, 13.08], [-5.21, 5.21, 14.05], [-2.6, 7.81, 14.05], [-3.87, 7.01, 15.02], [-6.55, 3.4, 15.02], [-1.34, 6.01, 15.91], [-3.87, 9.62, 15.91], [-5.21, 7.81, 16.87], [-2.6, 5.21, 16.87], [-3.4, 6.47, 17.84], [-7.01, 3.95, 17.84], [-4.41, 9.16, 18.73], [-0.8, 6.47, 18.73], [-2.6, 7.81, 19.7], [-5.21, 5.21, 19.7], [-6.47, 4.41, 20.67], [-3.95, 6.01, 20.67], [-3.97, 8.62, 21.56], [-1.24, 7.01, 21.56], [-2.6, 5.21, 22.54], [-5.21, 7.82, 22.54], [-6.07, 3.85, 23.49], [-4.34, 6.58, 23.49], [-1.7, 6.52, 24.37], [-3.5, 9.12, 24.36], [-5.2, 5.22, 25.28], [-2.59, 7.83, 25.23], [-3.74, 6.98, 26.25], [-6.66, 3.48, 26.24], [0.88, 4.06, 7.44], [-6.09, 6.37, 7.44], [2.6, 2.6, 8.47], [-0.0, 0.0, 8.42], [3.92, 4.32, 9.32], [-9.14, 6.1, 9.32], [1.26, 3.45, 10.26], [-6.46, 6.97, 10.26], [-7.82, 5.21, 11.19], [0.0, 2.6, 11.2], [-6.01, 9.06, 12.17], [0.8, 1.36, 12.17], [-7.01, 6.55, 13.08], [1.81, 3.87, 13.08], [0.0, 0.0, 14.05], [2.6, 2.6, 14.05], [1.34, 1.81, 15.02], [-6.55, 8.61, 15.02], [-6.55, 6.01, 15.91], [1.34, 4.41, 15.91], [0.0, 2.6, 16.87], [-7.81, 5.21, 16.87], [-8.61, 6.47, 17.84], [3.4, 3.95, 17.84], [0.8, 3.95, 18.73], [-6.01, 6.47, 18.73], [2.6, 2.6, 19.7], [0.0, 0.0, 19.7], [3.95, 4.41, 20.67], [-9.16, 6.01, 20.67], [1.24, 3.41, 21.57], [-6.45, 7.01, 21.57], [-7.81, 5.22, 22.54], [-0.0, 2.6, 22.54], [-6.06, 9.07, 23.49], [0.86, 1.36, 23.49], [-6.91, 6.53, 24.39], [1.71, 3.9, 24.39], [0.01, 0.01, 25.3], [2.62, 2.62, 25.28], [1.47, 1.76, 26.28], [-6.65, 8.69, 26.27], [-4.33, 4.06, 7.44], [-0.88, 1.16, 7.44], [-2.61, 2.6, 8.47], [-0.0, 5.21, 8.42], [-1.29, 4.32, 9.32], [1.28, 6.1, 9.32], [-3.95, 3.45, 10.26], [-1.25, 1.76, 10.26], [2.6, 5.21, 11.19], [0.0, 7.81, 11.2], [-0.8, 3.85, 12.17], [0.8, 6.57, 12.17], [-1.81, 1.34, 13.08], [-3.4, 3.87, 13.08], [0.0, 5.21, 14.05], [-2.6, 2.6, 14.05], [1.34, 7.01, 15.02], [-1.34, 3.4, 15.02], [-1.34, 0.8, 15.91], [-3.87, 4.41, 15.91], [-5.21, 2.6, 16.87], [2.6, 5.21, 16.87], [1.81, 6.47, 17.84], [-1.81, 3.95, 17.84], [-4.41, 3.95, 18.73], [-0.8, 1.26, 18.73], [-2.6, 2.6, 19.7], [0.0, 5.21, 19.7], [-1.26, 4.41, 20.67], [1.26, 6.01, 20.67], [-3.97, 3.41, 21.57], [-1.24, 1.8, 21.56], [2.61, 5.21, 22.54], [-0.0, 7.81, 22.55], [-0.85, 3.85, 23.49], [0.86, 6.57, 23.49], [-1.7, 1.3, 24.37], [-3.5, 3.9, 24.39], [0.0, 5.19, 25.29], [-2.61, 2.59, 25.26], [1.45, 6.93, 26.25], [-1.45, 3.44, 26.26], [-4.18, 5.65, 53.04], [-6.59, 6.38, 51.38], [-5.87, 3.97, 49.39], [-4.11, 5.74, 47.77], [-6.53, 6.43, 46.1], [-4.79, 8.18, 44.13], [-4.08, 5.76, 42.46], [-6.56, 6.4, 39.59], [-5.86, 3.98, 37.93], [-4.11, 5.73, 35.96], [-6.54, 6.43, 34.29], [-4.8, 8.24, 32.64], [-4.04, 5.8, 30.69], [-6.38, 6.45, 28.97], [3.11, 3.57, 53.04], [0.7, 4.29, 51.38], [1.42, 1.88, 49.39], [3.18, 3.65, 47.77], [0.76, 4.35, 46.1], [2.5, 6.1, 44.13], [3.21, 3.67, 42.46], [0.73, 4.31, 39.59], [1.43, 1.9, 37.93], [3.18, 3.64, 35.96], [0.75, 4.35, 34.29], [2.58, 6.09, 32.62], [3.29, 3.75, 30.62], [0.83, 4.5, 28.96], [-8.35, 4.61, 53.04], [4.87, 5.33, 51.38], [-4.83, 8.13, 49.39], [-8.28, 4.69, 47.77], [-0.28, 0.18, 46.1], [1.46, 1.93, 44.13], [-8.25, 4.72, 42.46], [-0.31, 0.15, 39.59], [-4.82, 8.15, 37.93], [-8.28, 4.68, 35.96], [-0.29, 0.18, 34.29], [1.48, 1.97, 32.61], [-8.17, 4.77, 30.67], [-0.17, 0.28, 28.97], [-0.01, 6.7, 53.04], [-2.43, 7.42, 51.38], [-1.71, 5.01, 49.39], [0.06, 6.78, 47.77], [-2.36, 7.47, 46.1], [-5.83, 4.01, 44.13], [0.09, 6.8, 42.46], [-2.4, 7.44, 39.59], [-1.7, 5.02, 37.93], [0.06, 6.77, 35.96], [-2.37, 7.47, 34.29], [-5.84, 4.03, 32.66], [0.12, 6.86, 30.68], [-2.26, 7.51, 29.08], [-1.06, 2.53, 53.04], [-3.47, 3.25, 51.38], [2.46, 6.05, 49.39], [-0.99, 2.61, 47.77], [-3.41, 3.31, 46.1], [-1.66, 5.06, 44.13], [-0.96, 2.63, 42.46], [-3.44, 3.27, 39.59], [2.47, 6.06, 37.93], [-0.99, 2.6, 35.96], [-3.42, 3.3, 34.29], [-1.62, 5.04, 32.65], [-0.9, 2.72, 30.64], [-3.38, 3.46, 29.03]], "largest_force_eV_per_A": 0.044}, "notes_on_the_results": {"warnings": ["Spin–orbit coupling may close or invert GeSb₂Te₄'s gap, so its edges may be out by a few tenths of an eV.", "The comparison with measurements had no search of the whole zone, and took every spin–orbit shift from r²SCAN, so it doesn't test how the edges of GeSb₂Te₄ are found here."]}, "run_times": ["structure search with the learned potential PET-MAD and D3 (196 atoms): 288 s on 16 vCPUs (AMD EPYC).", "r²SCAN+rVV10 potentials and edges of a bulk crystal in our DFT code, 2 runs (7 to 12 atoms): 6 to 18 s each on 16 vCPUs (AMD EPYC, Intel Xeon).", "HSE06 band edges of a bulk crystal in our DFT code, 2 runs (7 to 12 atoms): 10 to 31 s each on 16 vCPUs (AMD EPYC).", "r²SCAN+rVV10 relaxation of a slab in our DFT code, 3 runs (70 to 196 atoms): 51 to 1,003 s each on 16 vCPUs (AMD EPYC, Intel Xeon).", "r²SCAN+rVV10 single point of a slab in our DFT code, 3 runs (70 to 196 atoms): 40 to 418 s each on 16 vCPUs (AMD EPYC, Intel Xeon).", "HSE06 band edges of CaMoO₄, at listed points and over the zone, in our DFT code (12 atoms): 20 s on 16 vCPUs (AMD EPYC).", "HSE06 band edges of GeSb₂Te₄, at listed points and over the zone, in our DFT code (7 atoms): 35 s on 16 vCPUs (Intel Xeon).", "HSE06 band edges of GeSb₂Te₄ over the zone, without and with spin–orbit coupling, each started from r²SCAN, in our DFT code (7 atoms): 131 s on 16 vCPUs (Intel Xeon)."]}